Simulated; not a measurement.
{"series": "Co clusters on Ru(0001)", "what_changes": "the number of atoms", "about": "These values are gathered from the members' own records, and the series may have further members that aren't given here. A pair of members is compared in the methods that have both. The methods disagree on it if two put it in opposite orders, each by more than any stated margin, and it's otherwise too close to tell if one is within that margin. Signs are counted likewise. A percentage is null where the mean size is within the margin. Agreement between methods doesn't show that they're right.", "quantities": [{"quantity": "binding of the last atom, against a lone adatom, in eV", "methods_and_checks": ["Slab DFT in our DFT code, on the lowest flat and heaped clusters that a search with learned potentials and DFT found. Each semilocal method relaxed those, and any hybrid's or VASP's values are single points. A positive binding is a gain. One that breaks or much stretches a bond of the slab counts as reacted, and is used only where no other was found, or where most clusters react. A cluster is heaped if an atom sits on top of others, or stands over 1.2 Å above one and clearly further from the slab, so an upright one counts. Any other is called flat, and can be tilted, puckered or even three-dimensional. Either may be a saddle. This method missed our own marks against measurements. In r²SCAN+rVV10, dimers' binding on metals had a median error of 47% (0.09 eV; always guessing the measured median gives 34%), too strong in 6 of 14, with the right sign in 10 of 11 changes over 0.1 eV. Lone atoms' binding, nearly all on metals, had a median error of 26% (0.53 eV; always guessing the measured median gives 15%), too strong in 21 of 26, with the right sign in 48 of 62 changes over 0.1 eV. Whether the flat cluster of six is the lower gave the observed wetting in 50 of 59 pairs, and wrongly said 'wets' in 9 and 'does not wet' in 0, while guessing that metals alone are wetted gets 50. No nitride, silica or passivated face was among these. The search can miss a form's lowest cluster, and the slab, its mesh or a sheet's cell can be too small. A search of twice the effort from another seed, on 25 random pairs whose surface mostly stays intact, ended over 0.1 eV lower for 8 of 129 structures and as much higher for 1 (by at most 1.2 eV, or 11% of that one's binding against free atoms). It found 6 forms that the first hadn't, and missed 3. With a denser mesh (and a metal one layer thicker) or a wider sheet, the binding per atom of 12 clusters of four against free atoms moved by at most 0.09 eV (2%). Heaped less flat moved by at most 0.11 eV (10% of its mean size), but for one case whose new search missed the lowest heap, by 2.0 eV."], "members": [{"member": "2 atoms", "r²SCAN+rVV10": 0.2, "RPBE": 0.13}, {"member": "3 atoms", "r²SCAN+rVV10": 0.57, "RPBE": 0.63}, {"member": "4 atoms", "note": "Its own record lists doubts.", "r²SCAN+rVV10": 0.5, "RPBE": 0.27}, {"member": "5 atoms", "note": "Its own record lists doubts.", "r²SCAN+rVV10": 0.66, "RPBE": 0.64}, {"member": "6 atoms", "note": "Its own record lists doubts.", "r²SCAN+rVV10": 0.69, "RPBE": 0.66}], "agreement": {"margin": 0.05, "RPBE against r²SCAN+rVV10": {"on_each_member's_sign": {"agree": 5, "disagree": 0}, "on_each_pair's_order": {"agree": 7, "disagree": 0, "too_close_to_tell": 3}, "mean_difference": -0.058, "mean_absolute_difference_as_percent_of_the_mean_size": 15.6, "mean_absolute_difference_in_changes_between_members_as_percent_of_their_mean_size": 55.3}}}, {"quantity": "energy per atom over the bulk metal, in eV", "methods_and_checks": ["Slab DFT in our DFT code, on the lowest flat and heaped clusters that a search with learned potentials and DFT found. Each semilocal method relaxed those, and any hybrid's or VASP's values are single points. A positive binding is a gain. One that breaks or much stretches a bond of the slab counts as reacted, and is used only where no other was found, or where most clusters react. A cluster is heaped if an atom sits on top of others, or stands over 1.2 Å above one and clearly further from the slab, so an upright one counts. Any other is called flat, and can be tilted, puckered or even three-dimensional. Either may be a saddle. This method missed our own marks against measurements. In r²SCAN+rVV10, dimers' binding on metals had a median error of 47% (0.09 eV; always guessing the measured median gives 34%), too strong in 6 of 14, with the right sign in 10 of 11 changes over 0.1 eV. Lone atoms' binding, nearly all on metals, had a median error of 26% (0.53 eV; always guessing the measured median gives 15%), too strong in 21 of 26, with the right sign in 48 of 62 changes over 0.1 eV. Whether the flat cluster of six is the lower gave the observed wetting in 50 of 59 pairs, and wrongly said 'wets' in 9 and 'does not wet' in 0, while guessing that metals alone are wetted gets 50. No nitride, silica or passivated face was among these. The search can miss a form's lowest cluster, and the slab, its mesh or a sheet's cell can be too small. A search of twice the effort from another seed, on 25 random pairs whose surface mostly stays intact, ended over 0.1 eV lower for 8 of 129 structures and as much higher for 1 (by at most 1.2 eV, or 11% of that one's binding against free atoms). It found 6 forms that the first hadn't, and missed 3. With a denser mesh (and a metal one layer thicker) or a wider sheet, the binding per atom of 12 clusters of four against free atoms moved by at most 0.09 eV (2%). Heaped less flat moved by at most 0.11 eV (10% of its mean size), but for one case whose new search missed the lowest heap, by 2.0 eV."], "members": [{"member": "2 atoms", "r²SCAN+rVV10": 0.77, "RPBE": 0.75}, {"member": "3 atoms", "r²SCAN+rVV10": 0.61, "RPBE": 0.56}, {"member": "4 atoms", "note": "Its own record lists doubts.", "r²SCAN+rVV10": 0.55, "RPBE": 0.55}, {"member": "5 atoms", "note": "Its own record lists doubts.", "r²SCAN+rVV10": 0.48, "RPBE": 0.48}, {"member": "6 atoms", "note": "Its own record lists doubts.", "r²SCAN+rVV10": 0.43, "RPBE": 0.42}], "agreement": {"margin": 0.04, "RPBE against r²SCAN+rVV10": {"on_each_member's_sign": {"agree": 5, "disagree": 0}, "on_each_pair's_order": {"agree": 9, "disagree": 0, "too_close_to_tell": 1}, "mean_difference": -0.016, "mean_absolute_difference_as_percent_of_the_mean_size": 2.8, "mean_absolute_difference_in_changes_between_members_as_percent_of_their_mean_size": 14.8}}}, {"quantity": "heaped less flat, for the whole cluster (positive if flat is lower), in eV", "methods_and_checks": ["Slab DFT in our DFT code, on the lowest flat and heaped clusters that a search with learned potentials and DFT found. Each semilocal method relaxed those, and any hybrid's or VASP's values are single points. A positive binding is a gain. One that breaks or much stretches a bond of the slab counts as reacted, and is used only where no other was found, or where most clusters react. A cluster is heaped if an atom sits on top of others, or stands over 1.2 Å above one and clearly further from the slab, so an upright one counts. Any other is called flat, and can be tilted, puckered or even three-dimensional. Either may be a saddle. This method missed our own marks against measurements. In r²SCAN+rVV10, dimers' binding on metals had a median error of 47% (0.09 eV; always guessing the measured median gives 34%), too strong in 6 of 14, with the right sign in 10 of 11 changes over 0.1 eV. Lone atoms' binding, nearly all on metals, had a median error of 26% (0.53 eV; always guessing the measured median gives 15%), too strong in 21 of 26, with the right sign in 48 of 62 changes over 0.1 eV. Whether the flat cluster of six is the lower gave the observed wetting in 50 of 59 pairs, and wrongly said 'wets' in 9 and 'does not wet' in 0, while guessing that metals alone are wetted gets 50. No nitride, silica or passivated face was among these. The search can miss a form's lowest cluster, and the slab, its mesh or a sheet's cell can be too small. A search of twice the effort from another seed, on 25 random pairs whose surface mostly stays intact, ended over 0.1 eV lower for 8 of 129 structures and as much higher for 1 (by at most 1.2 eV, or 11% of that one's binding against free atoms). It found 6 forms that the first hadn't, and missed 3. With a denser mesh (and a metal one layer thicker) or a wider sheet, the binding per atom of 12 clusters of four against free atoms moved by at most 0.09 eV (2%). Heaped less flat moved by at most 0.11 eV (10% of its mean size), but for one case whose new search missed the lowest heap, by 2.0 eV."], "members": [{"member": "4 atoms", "note": "Its own record lists doubts.", "r²SCAN+rVV10": 1.24, "RPBE": 0.91}, {"member": "5 atoms", "note": "Its own record lists doubts.", "r²SCAN+rVV10": 1.23, "RPBE": 1.06}, {"member": "6 atoms", "note": "Its own record lists doubts.", "r²SCAN+rVV10": 1.06, "RPBE": 0.99}], "agreement": {"margin": 0.05, "RPBE against r²SCAN+rVV10": {"on_each_member's_sign": {"agree": 3, "disagree": 0}, "on_each_pair's_order": {"agree": 1, "disagree": 1, "too_close_to_tell": 1}, "mean_difference": -0.19, "mean_absolute_difference_as_percent_of_the_mean_size": 16.1, "mean_absolute_difference_in_changes_between_members_as_percent_of_their_mean_size": 144.4}}}]}